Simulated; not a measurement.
{"formula": "BaPd6O12", "space_group": "C2/m", "property": "band gap", "method": {"name": "HSE06, without phonons or spin–orbit coupling", "program": "dft", "known_error": "In our tests HSE06 and r²SCAN disagreed on which magnets are half-metals, as on Co₂MnSi and Co₂FeSi, and we have no test of one spin's gap against measurement."}, "notes": ["HSE06 exaggerates a metal's splitting of the spins, and can make a half-metal of one that really has no such gap, or no moments.", "The calculation keeps the crystal's symmetry, so it could miss a gap that needs orbitals or charges to order, or atoms to pair.", "Spin–orbit coupling, which is left out, can open a gap in a partly filled 4d or 5d shell.", "The remaining notes are on the crystal's structure and ground state.", "Without a U, r²SCAN can turn an insulating oxide or halide with moments into a metal.", "r²SCAN can give a metal moments that are too large, or that the real one lacks, and can choose the wrong order."], "caution": "The crystal's structure or ground state is in some doubt; see the notes after the results.", "structure": {"cell": {"a": 13.909, "b": 9.345, "c": 9.644, "beta": 131.49}, "sites": [["Ba", "4g", 0, 0.2165, 0], ["Pd", "4i", 0.1622, 0, 0.8166], ["Pd", "4i", 0.3588, 0, 0.5336], ["Pd", "8j", 0.1432, 0.1659, 0.4695], ["Pd", "8j", 0.1626, 0.3341, 0.8177], ["O", "4i", 0.1258, 0, 0.5806], ["O", "4i", 0.1616, 0, 0.345], ["O", "4i", 0.205, 0, 0.0651], ["O", "4i", 0.4534, 0, 0.2536], ["O", "8j", 0.0449, 0.1669, 0.745], ["O", "8j", 0.1314, 0.3334, 0.5855], ["O", "8j", 0.1614, 0.3308, 0.3476], ["O", "8j", 0.2109, 0.3328, 0.0727]], "relaxed_in": "r²SCAN", "starting_structure": "a guess, made by putting other elements into another crystal's structure, and relaxing or resizing it with learned potentials"}, "values": {"band_gap_eV": 0.0, "gap_of_one_spin_eV": 2.1, "sizes_of_the_largest_moments_within_atomic_spheres_μB": {"Pd": 0.32, "O": 0.11}}, "ground_state": {"method": "r²SCAN", "program": "dft", "energy_above_hull_meV_per_atom": 3, "band_gap_eV": 0.0, "magnetic_order": "ferromagnetic", "kind_of_order_is_decided_in_this_method": false}, "notes_on_the_results": {"notes": ["It is a half-metal in HSE06: the minority spin has a gap of 2.10 eV, with the Fermi level about 1.8 eV above the gap's lower edge.", "In r²SCAN it isn't a half-metal.", "The remaining notes are on the crystal's structure and ground state.", "The magnetic order is undecided, since the lowest states are too close to rank with confidence.", "The ground state's Fermi level lies about 0.4 eV above a gap of about 0.4 eV, with 4 electrons between them for every 38 atoms."]}, "run_times": {"this_property": ["HSE06 single point with band energies, 2 runs (38 atoms, 32 k-points, bands at 9 k-points, spin-polarised): 2.4 to 3.3 min each on 32 vCPUs (AMD EPYC).", "PBEsol+U single point, 6 runs (38 atoms, 9 k-points, spin-polarised): 19 to 70 s each on 4 vCPUs (AMD EPYC), summing to 4.3 min.", "PBEsol+U search for the lowest filling of the orbitals (38 atoms, 9 k-points, spin-polarised, light settings): 3.1 min on 4 vCPUs (AMD EPYC).", "Together these used 3.5 vCPU-hours."]}}